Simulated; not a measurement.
{"capacitor": "A film of wurtzite AlN (0001), 8 cation planes thick, at the polar bulk's lattice, between Al(111) electrodes, polarised upwards, with one N moved from the film's outermost layer into the electrode at the bottom face", "model": "It's a periodic stack at 0 K, which starts as one domain with abrupt, coherent interfaces, though the search may move their outermost anions. One slab of the electrode joins the film's top to the next image's bottom, which shorts the capacitor. The cell's area is 58.3 Å², each plane has 7 of the film's cations, and the electrodes are strained onto it. Unless a change is named, the film starts stoichiometric, in whole bilayers. Polarisation is counted from the flat, layered form's, so it points to the metal-polar face.", "method": "Plane-wave PAW DFT in VASP 6.6.1 at 520 eV, with 4 irreducible k-points, Gaussian smearing of 0.15 eV and no spin. For each face the learned potential PET-MAD proposed structures, from a basin-hopping search of the registry and the outermost atoms' places, at one orientation of the electrode. Where it found several low ones, they were ranked by three DFT steps each, in a film of 6 cation planes whose middle was held as in the bulk. The whole stack's atoms and its third cell vector were then relaxed in r²SCAN+rVV10, with PET-MAD proposing the steps. Every other method is a single point on that structure. In that relaxed stack PET-MAD tried 7 anions to take and 24 places for the atom. Its lowest was relaxed in r²SCAN+rVV10, as a neutral cell. The defect repeats every 58 Å² (1.7×10¹⁴ cm⁻²), with its nearest image 8.2 Å away. A defect can trade electrons with the electrodes, and a charged one is then a sheet of charge, which can cost more than a dilute one would. No atom enters or leaves the cell. Where atoms took each other's sites, the defect is given where it ended. The emptied site is carried with the cation planes beside it. The bands' shifts are those of the electrostatic potential at the cations. A barrier is the distance from the Fermi level to the film's band edge, extrapolated to its outermost cations along the straight line of the electrostatic potential at its middle's atoms, whose slope is the field. In a polar (001) fluorite that line is fitted with a tail from each face, which falls to 31% a plane, so its field is the one that the middle would have without the faces' distortions. r²SCAN+rVV10's edges are those of a crystal that repeats the film's middle, on a Γ-centred mesh and without spin–orbit coupling. A layer's offset is null where it lacks a fifth or more of the bulk's anions.", "known_errors": "These energies have no measured values to be checked against. Faces of nearly the same energy can have very different barriers, and the search can miss a lower one. Between HfO₂, Hf₀.₅Zr₀.₅O₂ and ZrO₂ on one electrode, beyond the usual shift between those films, 30% of the barriers differed by over 0.25 eV (14% of their mean), and the worst by 2.5 eV, which can reverse the change on switching. So such a difference may come from the face that was found, and not from the film or electrode.", "numerical_checks": "The relaxation took 3 DFT points, and left a largest force of 0.029 eV/Å. A single point with spin ended with no moment over 0.05 µB.", "doubts": ["Some of these results are doubtful; see the notes after them."], "the_film's_bulk": {"lattice": "stress-free", "atoms_in_its_cell": 4, "that_cell's_r²SCAN+rVV10_edges_A": [3.101, 3.101, 4.968], "angles_deg": [90.0, 90.0, 120.0], "gaps_eV": {"r²SCAN+rVV10": 4.93, "PBEsol": 4.22, "LDA": 4.32, "RPBE": 4.34, "TASK": 6.01, "HSE06": 5.67}, "the_polar_phase's_r²SCAN+rVV10_polarisation_across_the_film_uC_per_cm2": 135.2, "its_PBEsol_optical_permittivity": 4.7}, "the_electrodes": {"crystal": "fcc Al", "face": "Al(111)", "r²SCAN+rVV10_bulk_a_b_c_A": [3.984, 3.984, 3.984], "principal_strains_to_fit_the_film_percent": [-2.9, -2.9], "atomic_planes": 5, "atoms_in_its_first_plane": {"Al": 9}}, "energy_to_make_it_eV": {"r²SCAN+rVV10": 1.85, "PBEsol": 1.53, "LDA": 1.65, "RPBE": 1.53, "the_methods_agree_in_sign": "yes", "PBEsol_on_a_finer_k-mesh": 1.49}, "without_the_defect": {"outcome": "It stays polar, with 100% of the bulk's polarisation across its middle.", "r²SCAN+rVV10_barriers_at_the_bottom_and_top_eV": {"for_electrons": [2.25, 2.35], "for_holes": [2.68, 2.58]}, "r²SCAN+rVV10_upward_field_MV_per_cm": 0.5}, "r²SCAN+rVV10_surroundings": {"the_emptied_site": {"height_above_the_bottom_cation_plane_A": -0.46, "its_nearest_atoms_before_A": "Al 1.86; Al 1.86; Al 1.86; Al 1.93; Al 2.95; N 2.99; N 2.99; N 2.99", "and_after_A": "Al 1.80; Al 1.80; Al 1.80; Al 2.50; Al 2.96; N 2.97; N 2.97; N 2.98"}, "the_moved_or_added_atom": {"height_above_the_bottom_cation_plane_A": -4.85, "its_nearest_atoms_A": "Al 1.89; Al 1.92; Al 1.93; Al 1.93", "Bader_charge_e": -2.4, "depth_past_the_electrode's_first_plane_of_metal_A": 1.96}, "electrons_that_the_electrode's_own_atoms_gain_at_the_bottom_and_top_by_Bader": [-1.71, -0.02], "cation_planes_from_the_bottom": {"height_A": [0.0, 2.49, 4.97, 7.46, 9.94, 12.43, 14.91, 17.43], "cations'_offset_above_their_layer's_anions_A": [0.58, 0.59, 0.59, 0.59, 0.59, 0.59, 0.59, 0.62], "that_offset_in_the_bulk_A": [0.59, 0.59, 0.59, 0.59, 0.59, 0.59, 0.59, 0.59], "states_at_the_Fermi_level_per_eV_and_cation": [0.0053, 0.00051, 5e-05, 8.7e-06, 3.5e-05, 0.0003, 0.0041, 0.028], "cations'_mean_Bader_charge_e": [2.17, 2.4, 2.4, 2.4, 2.4, 2.4, 2.4, 2.12], "that_offset_without_the_defect_A": [0.58, 0.59, 0.59, 0.59, 0.59, 0.59, 0.59, 0.62], "the_defect's_shift_of_the_bands_against_the_Fermi_level_eV": [-0.44, -0.21, -0.17, -0.13, -0.1, -0.07, -0.04, 0.0]}}, "r²SCAN+rVV10_structure": {"formula": "N56Al101", "cell_A": [[-1.55, 8.056, 0.0], [-7.752, 2.685, 0.0], [-1.161, -1.035, 33.039]], "only_these_atoms_are_printed": "those within 4.5 Å of the defect", "the_emptied_site_x_y_z_A": [-3.12, 3.65, -0.46], "atoms_x_y_z_A": "Al -2.07 2.47 -8.26; Al -2.57 5.13 -8.24; Al -4.62 3.36 -8.24; Al -6.21 3.03 -6.08; Al -2.13 6.67 -6.07; Al -1.02 1.30 -6.07; Al -1.42 3.99 -5.71; Al -4.26 4.98 -5.70; Al -3.69 2.04 -5.70; N -3.12 3.67 -4.85; Al -7.68 8.66 -4.40; Al -6.73 5.26 -4.39; Al -4.29 7.80 -4.38; Al -3.12 3.66 -2.97; Al -5.98 9.24 -2.51; Al -4.61 6.02 -2.51; Al -8.08 6.44 -2.50; Al -5.82 3.59 -2.45; Al -1.73 1.36 -2.44; Al -1.81 6.01 -2.44; N -7.80 6.36 -0.59; N -4.68 6.30 -0.59; N -6.19 9.03 -0.59; N -6.19 3.64 -0.57; N -1.59 1.00 -0.57; N -1.60 6.31 -0.57; Al -6.25 5.44 -0.01; Al -7.76 8.15 -0.01; Al -4.66 8.10 -0.01; Al -4.62 2.77 0.02; Al -3.14 5.38 0.02; Al -1.62 2.80 0.03; N -6.23 5.44 1.89; N -7.77 8.13 1.89; N -4.67 8.12 1.89; N -4.67 2.75 1.91; N -3.13 5.44 1.91; N -1.57 2.76 1.92; Al -6.23 3.65 2.48; Al -1.57 0.96 2.48; Al -1.57 6.34 2.48; Al -7.77 6.35 2.49; Al -4.68 6.34 2.49; Al -6.22 9.02 2.49; Al -3.12 3.65 2.50"}, "notes_on_the_results": {"doubts": ["In this stack, the bottom electrode's planes 1 and 2, counted from the film, rearranged, with atoms up to 1.2 Å (rms) from its crystal's sites.", "In the capacitor that it's compared with, the bottom electrode's planes 1 and 2, counted from the film, rearranged, with atoms up to 1.2 Å (rms) from its crystal's sites."]}, "run_times": ["r²SCAN+rVV10 relaxation of the film's bulk crystal in VASP (4 atoms): 126 s on 32 vCPUs (AMD EPYC).", "r²SCAN+rVV10, PBEsol, LDA, RPBE, TASK band edges of the film's bulk crystal in VASP (4 atoms): 22 s on 32 vCPUs (AMD EPYC).", "HSE06 band edges of the film's bulk crystal in VASP (4 atoms): 49 s on 32 vCPUs (AMD EPYC).", "r²SCAN+rVV10 Berry phases and PBEsol optical permittivity of the film's bulk crystal in VASP (4 atoms): 206 s on 32 vCPUs (Intel Xeon).", "r²SCAN+rVV10 relaxation of an electrode's bulk crystal in VASP (4 atoms): 194 s on 16 vCPUs (AMD EPYC).", "search for an interface's structure with the learned potential PET-MAD, 2 runs (101 atoms): 590 to 599 s each on 32 vCPUs (AMD EPYC).", "first relaxation of a capacitor with the learned potential PET-MAD, 4 runs (129 to 157 atoms): 15 to 18 s each on 8 vCPUs (AMD EPYC).", "r²SCAN+rVV10 relaxation of a capacitor in VASP, with steps from PET-MAD, 5 runs (129 to 157 atoms): 1,293 to 2,738 s each on 32 vCPUs (AMD EPYC).", "search for a defect's site with the learned potential PET-MAD, 2 runs (157 atoms): 231 to 253 s each on 32 vCPUs (AMD EPYC, Intel Xeon).", "r²SCAN+rVV10 single point of a capacitor in VASP, with Bader charges by critic2, 2 runs (157 atoms): 718 to 1,273 s each on 32 vCPUs (AMD EPYC).", "PBEsol, LDA, RPBE single points of a capacitor in VASP, 2 runs (157 atoms): 594 to 715 s each on 32 vCPUs (AMD EPYC, Intel Xeon).", "PBEsol single point of a capacitor in VASP, 2 runs (157 atoms): 482 to 642 s each on 32 vCPUs (AMD EPYC).", "r²SCAN+rVV10 single point of a capacitor with spin in VASP, 2 runs (157 atoms): 1,172 to 1,282 s each on 32 vCPUs (AMD EPYC).", "TASK single point of a capacitor in VASP (157 atoms): 613 s on 32 vCPUs (AMD EPYC).", "r²SCAN+rVV10 band edges and Berry phase of a crystal that repeats the film's middle in VASP (4 atoms): 48 s on 32 vCPUs (AMD EPYC)."]}